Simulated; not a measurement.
{"formula": "GdOs2GeSi", "space_group": "I4mm", "property": "magnetic ground state among collinear orders", "method": {"name": "r²SCAN", "program": "dft", "known_error": "On compounds whose moments are Gd's in our tests, it told rightly whether a magnet has a net moment or is an antiferromagnet in 74 of 88, and gave a net moment to 14 of the 68 antiferromagnets. Its competing phases and elements may have used any of our builds. Put on one zero, their energies agreed within 0.13 meV per atom in nine of ten, but about one magnetic run in fifty ended in another state."}, "notes": ["The moments are spins alone, and a site's is that within a sphere whose radius is about 0.4 of its atom's shortest bond.", "The values with spin–orbit coupling rest on a further run, with no atom moved and the spins started along c. All the others leave it out.", "r²SCAN can choose the wrong magnetic order in a metal."], "caution": "Some of these results are doubtful; see the notes after them.", "structure": {"cell": {"a": 4.201, "c": 9.831}, "sites": [["Gd", "2a", 0, 0, 0], ["Os", "4b", 0, 0.5, 0.2465], ["Ge", "2a", 0, 0, 0.377], ["Si", "2a", 0, 0, 0.6351]], "relaxed_in": "r²SCAN", "starting_structure": "a guess, made by putting other elements into another crystal's structure, and relaxing or resizing it with learned potentials"}, "values": {"magnetic_order": "ferromagnetic", "kind_of_order_is_decided_in_this_method": false, "net_moment_μB_per_formula_unit": 7.21, "magnetisation_T": 0.97, "site_moments_μB": {"Gd": 7.1}, "spin_polarisation_at_fermi_level_percent": -9, "with_spin_orbit": {"sizes_of_spin_moments_μB": {"Gd": 7.08}, "net_spin_moment_μB_per_formula_unit": 7.21}, "without_it_on_the_same_k_points": {"sizes_of_spin_moments_μB": {"Gd": 7.1}, "net_spin_moment_μB_per_formula_unit": 7.29}, "list_of_orders": [{"order": "parallel spins", "energy_meV_per_magnetic_atom": 0}, {"order": "spins opposed in half of the Gd–Gd pairs at 4.20 Å and half at 5.74 Å", "energy_meV_per_magnetic_atom": 3.6}, {"order": "spins opposed in all of the Gd–Gd pairs at 4.20 Å and half at 5.74 Å", "energy_meV_per_magnetic_atom": 5.8}, {"order": "spins opposed in none of the Gd–Gd pairs at 4.20 Å and all at 5.74 Å", "energy_meV_per_magnetic_atom": 8.9}]}, "ground_state": {"method": "r²SCAN", "program": "dft", "energy_above_hull_meV_per_atom": 6}, "notes_on_the_results": {"notes": ["By their coarse meshes of k-points, the list's energies can be several meV off.", "The polarisation is averaged over about 0.1 eV, and is negative since it favours the minority spin.", "The magnetic order is undecided, since the lowest states are too close to rank with confidence. One of them has opposed spins and no net moment, and the values are for another.", "This is the lowest state found from four collinear starts. The list's distances and energies, per Gd, are from rougher runs with fewer k-points, on the structure relaxed from parallel spins. With the full k-points, and relaxed only where that promised a gain, the best other state lies 3.6 meV per Gd higher."]}}